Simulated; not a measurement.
{"formula": "Fe15Ge", "space_group": "Cmmm", "property": "plasma frequency and Fermi velocity", "method": {"name": "r²SCAN", "program": "The DFT code and BoltzTraP2 26.3.1", "known_error": "In our tests on 28 metals, its plasma frequencies missed the measured ones by 13% in the median and were mostly too high, most of all in the magnets Fe and FeSn, at 1.7 and 2.6 times the measured."}, "notes": ["BoltzTraP2 interpolated the bands from 1281 irreducible k-points. The sums over the Fermi surface are at 300 K, without spin–orbit coupling. The plasma frequency is Drude's, unscreened. All electrons are taken to have one mean free path λ, which isn't calculated. Correlations that make electrons heavier are left out.", "These are the figures of the magnetic order that is given, and can change much with that order.", "The remaining notes are on the crystal's structure and ground state.", "r²SCAN can give a metal moments that are too large, or that the real one lacks, and can choose the wrong order."], "values": {"plasma_frequency_eV": 4.33, "rms_fermi_velocity_1e5_m_per_s": 4.12, "resistivity_times_mean_free_path_1e-16_ohm_m2": 13.1, "lowest_plasma_frequency_eV": 4.17, "highest_plasma_frequency_eV": 4.56, "resistivity_times_mean_free_path_along_best_axis_1e-16_ohm_m2": 10.7, "resistivity_times_mean_free_path_along_worst_axis_1e-16_ohm_m2": 15.1, "spin_polarisation_of_current_percent": 50}, "structure": {"cell": {"a": 5.768, "b": 8.107, "c": 8.082}, "sites": [["Fe", "2a", 0, 0, 0], ["Fe", "2b", 0.5, 0, 0], ["Fe", "2c", 0.5, 0, 0.5], ["Fe", "4e", 0.25, 0.25, 0], ["Fe", "4f", 0.25, 0.25, 0.5], ["Fe", "8n", 0, 0.2485, 0.2506], ["Fe", "8o", 0.2551, 0, 0.2469], ["Ge", "2d", 0, 0, 0.5]], "relaxed_in": "r²SCAN", "starting_structure": "a guess, made by putting other elements into another crystal's structure, and relaxing or resizing it with learned potentials"}, "ground_state": {"method": "r²SCAN", "program": "dft", "energy_above_hull_meV_per_atom": 0, "magnetic_order": "ferromagnetic"}, "notes_on_the_results": {"notes": ["The plasma frequency is 4.56 eV along a, 4.25 along c and 4.17 along b, with a root mean square of 4.33.", "The resistivity times λ is 10.7 × 10⁻¹⁶ Ω m² along a, 14.4 along c and 15.1 along b, with a harmonic mean of 13.1.", "The mean plasma frequency is 3.75 eV for the majority spin and 2.17 eV for the minority spin, which add in squares. In these sums the two spins have 0.15 and 0.35 states per eV and atom, with root-mean-square velocities of 6.51 and 2.47 × 10⁵ m/s. With one relaxation time, the current's spin polarisation is 50%, in favour of the majority spin."]}, "run_times": {"this_property": ["r²SCAN single point with band energies, 15 runs (16 atoms, 1,152 k-points, spin-polarised): from 51 s (bands at 78 k-points) to 3.5 min (bands at 160 k-points) on 16 vCPUs, summing to 22 min.", "BoltzTraP2, band interpolation and Boltzmann transport, 4 runs (16 atoms): from 14 s (24 bands, 78 irreducible k-points) to 31 s (25 bands, 1,281 irreducible k-points) on 4 vCPUs (AMD EPYC), summing to 85 s.", "Together these used 6.0 vCPU-hours."]}}